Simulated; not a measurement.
{"film": "amorphous InGaZnO₄ of low density (4.75 g/cm³)", "defect": "one F in place of an O", "series": "F atoms in place of O in amorphous InGaZnO₄ of low density (4.75 g/cm³), from site to site", "method": "Plane-wave PAW DFT in our DFT code, at the one k-point (¼, ¼, ¼) and at the film's own fixed lattice. r²SCAN found the structures, with the middle of a smooth cutoff at 330 eV in the searches and then at 540 eV. HSE06, DD-PBE0 and HISS are single points at those structures, at 510 eV. DD-PBE0 has 1/ε∞ = 0.337 of exact exchange, by the film's calculated ε∞, and HISS is a double range-separated hybrid. An even number of electrons was relaxed without spin, and then tested for a lower magnetic state in r²SCAN, but not in the hybrids. \"HSE06, relaxed\" is no single point, but has each structure converged again in HSE06. At each charge DFT relaxed starting structures about the site. Where a first round of those gave a form of the wanted sort, with an even number of electrons, a learned potential proposed more. The lowest form of that sort was taken, which needn't be the lowest in the cell. Where hops were searched, it then settled, step by step, into any lower minimum that it reaches with its charge kept, either over less than 0.2 eV or, if that minimum is no hop away, by a way no higher than its lowest hop. The film wasn't annealed about it. At +1 it's the ion F⁻ at the chosen O's site, or within 2.5 Å of it. At −1, r²SCAN searched for a form that traps two further electrons on metals, of which one lies within 4.2 Å of that site or of the ion. Where there is none, or the level (+1/−1) lies over the conduction edge, it's a shallow donor as far as this search shows, and any such trap is at most metastable. Its starts had the ion at or beside its site, so that form and level are for an ion that has had no time to diffuse away. Parting into a neutral vacancy and a distant ion is often lower, and is estimated apart, where both were calculated. That adds the vacancy's formation energy to that of the added ion that is its cell's lowest in r²SCAN, with no interaction or barrier. Charge 0 wasn't searched, since all three traps of one electron that we tested gave it to the band in a larger cell. A hop moves the defect by over 1.5 Å, or changes which anions are bonded to each other. It keeps its charge all the way, and in r²SCAN has a barrier back of at least 0.15 eV. Ways on which the charge leaves for a band weren't aimed at, and don't count. A move of under 2.5 Å counts only if the ion both loses a metal and gains one. Changing places with an O was hardly searched. A hop may only cross the void that it's in, and leaving that can take several times as much, so the lowest doesn't show how mobile it is. Its hops were aimed at places between the film's atoms. Most leave its own site vacant, though an O may move in. Those by way of a second vacancy, which may be far lower, weren't searched. A hop's barrier is r²SCAN's highest saddle over the start, with no zero-point energy or correction for images. Where it has several, those within 0.1 eV of that one were tested too, and some lower ones, as where its prefactor is large. Its rate adds the waiting time over any of them that lengthens the wait by a quarter or more in some method. An untested one may still be the slowest. A rate is along that one way, and counts no time in any minimum but the start. A hop's end may fall further. A single hop may be undone, so these aren't the activation energies of diffusion. Climbing-image nudged elastic bands (NEBs) ran towards the likeliest neighbouring minima. A saddle was sought at each hump, and any that converged was relaxed down both sides, until saddles, or NEBs with no hump, joined the two ends, or a few rounds had run. The lowest hops found are given, with each sort of end in turn. Rates are from harmonic transition-state theory with quantum modes and no thermal expansion, times Skodje and Truhlar's tunnelling factor for a parabolic barrier. A prefactor is one saddle's rate divided by exp(−barrier/kT), so it includes the zero-point energy, which the barrier leaves out. Every method's rate has r²SCAN's prefactor, in which any other mode within 15 cm⁻¹ of zero counts as 15. The modes are the whole cell's, at the lower cutoff. Structures and charges are r²SCAN's. A way that was still unjoined after a few rounds of NEBs was dropped, unless those put it under every joined hop, in which case more were run. In, Ga and Zn count as bonded to O, F or N within 2.65, 2.35 and 2.5 Å, and to Cl within 0.35 more. Two anions are bonded within 2.1 Å, or 2.3 with Cl. A metal's count of O leaves out an added O₂. Its bond to O is broken or made if it passes that length by 0.15 Å on both sides.", "film's_making": "The film is modelled by 8 cubic, periodic and stoichiometric cells of 168 atoms, with no surface and no hydrogen of their own. A learned potential cooled each from a melt, at 10 K/ps from 1,900 to 700 K, in a swollen box that it then released, which left it less dense, with wider voids. r²SCAN relaxed the cells to zero pressure, though a cube keeps a shear stress of about 1 GPa, and aged them: it put a vacancy (neutral, and +2) or a proton at each O, or a hydride beside each metal atom, relaxed, undid that and relaxed again, and kept any form that was over 0.04 eV lower with no O–O or metal–metal bond. A wider search can still find lower ones. A sputtered or ALD film isn't made so, and its structure may differ.", "known_errors": "At 14 sites of seven such defects in two compositions, r²SCAN's search was repeated with about twice the starts and paths. Two, of F and Cl in an O's place, found lower starts and hadn't ended. Of the others' 14 lowest barriers, eight stayed within 0.05 eV, and six fell, by 3 to 23%, so a lower hop is often missed. Converged again in cells four times as large, in r²SCAN at the lower cutoff, 13 barriers moved by 0.06 eV (root mean square; 4% of their mean), and one of them by about 20%. Another, which moves 26 atoms, didn't converge there. At the same structures, 94 r²SCAN barriers, none of them O₂'s, differed in VASP by 0.05 eV (root mean square; 4% of their mean), and the oxide ion's by 9%. Against the RPA at the same structures, 131 barriers of F, Cl, N₂ and the oxide ion differed by 8% in r²SCAN, 4% in HSE06, 5% in DD-PBE0 and 14% in HISS (root mean squares, over their mean of 1.3 eV). These defects' prefactors weren't tested, and nor was the harmonic approximation.", "lab_check": "We know of no measured barrier or rate that is surely this defect's, so these values are unchecked.", "cell": {"atoms": "In24 Ga24 Zn24 O96", "side_Å": 13.77, "film's_density_g/cm³": 4.75}, "site": "cell 5, site 161 (In2Ga), an O that was chosen at random, apart from its cell's others", "charges": [{"charge": "+1", "start": {"it_is": "a fluoride ion", "its_anions": [{"atom": "F", "its_metals_(and_how_many_O_each_has)": "Ga at 1.92 Å (3 O), In at 2.21 Å (4 O), In at 2.45 Å (4 O)", "Bader_charge_e": -0.79}]}, "search": "18 relaxations at neighbouring places, 5 NEBs and 4 saddles, some of which may be the same", "hops": [{"hop": "F moves to another place", "its_move_Å": 3.57, "its_metals": {"kept": "In", "lost": "InGa", "gained": "InZn"}, "from_its_site_at_the_start_and_the_end_Å": [0.1, 3.6], "an_O_ends_within_1_Å_of_where_it_was": false, "saddles_on_the_way": 1, "film's_change": {"furthest_move": "F by 3.57 Å", "move_over_0.5_Å": "1 F, 6 O and 2 In", "bonds_broken": "4 In–O and 1 Zn–O", "bonds_made": "5 In–O, 1 Ga–O and 1 Zn–O"}, "saddle": {"its_unstable_mode_moves_most": "F", "its_anions": [{"atom": "F", "its_metals_(and_how_many_O_each_has)": "In at 2.05 Å (4 O), Ga at 2.31 Å (4 O)", "Bader_charge_e": -0.8}], "atoms_within_3.5_Å_of_the_moving_F_xyz": "F 0.00 0.00 0.00; In -0.63 0.51 1.89; Ga 1.96 0.81 -0.92; O 2.25 -1.09 -0.67; O 0.89 2.31 -0.96; Zn 1.16 -2.35 0.48; O 0.47 -1.58 2.27; O -1.61 2.18 1.15; O 1.28 0.31 -2.71; O -2.28 -0.87 1.79; Ga -0.68 2.98 -0.27; Ga 1.66 -1.48 -2.39; In -0.11 1.87 -2.95", "imaginary_wavenumber_cm⁻¹": 66}, "end": {"it_is": "a fluoride ion", "its_anions": [{"atom": "F", "its_metals_(and_how_many_O_each_has)": "In at 2.19 Å (5 O), In at 2.35 Å (5 O), Zn at 2.49 Å (4 O)", "Bader_charge_e": -0.81}]}, "end_over_the_start_eV": {"r²SCAN": -0.22, "HSE06": -0.16, "DD-PBE0": -0.06, "HISS": -0.01, "HSE06, relaxed": -0.16}, "barrier_eV": {"r²SCAN": 1.54, "HSE06": 1.6, "DD-PBE0": 1.73, "HISS": 1.85, "HSE06, relaxed": 1.6}, "barrier's_range_across_methods": {"eV": 0.31, "percent_of_their_mean": 18}, "zero-point_change_eV": -0.06, "rates": {"100 °C": {"prefactor_THz": 110.0, "log10_of_the_rate_per_second": {"r²SCAN": -6.7, "HSE06": -7.6, "DD-PBE0": -9.3, "HISS": -10.9, "HSE06, relaxed": -7.5}, "range_in_decades": 4.1}, "250 °C": {"prefactor_THz": 93.0, "log10_of_the_rate_per_second": {"r²SCAN": -0.9, "HSE06": -1.5, "DD-PBE0": -2.7, "HISS": -3.8, "HSE06, relaxed": -1.4}, "range_in_decades": 2.9}, "400 °C": {"prefactor_THz": 85.0, "log10_of_the_rate_per_second": {"r²SCAN": 2.4, "HSE06": 1.9, "DD-PBE0": 1.0, "HISS": 0.1, "HSE06, relaxed": 1.9}, "range_in_decades": 2.3}}}], "barriers_of_the_other_hops_that_were_found,_in_r²SCAN_at_the_lower_cutoff_eV": [2.25, 2.4], "notes": ["r²SCAN's search also met a minimum 0.22 eV under the start, with the defect 3.6 Å away and 10 of the atoms moved by over 0.5 Å."]}], "note_on_the_runs": "A run of rough relaxations has up to four, with the time of all and the steps of the longest.", "run_times": ["rough r²SCAN relaxations of a search, in our DFT code, 5 runs (168 atoms): 462 to 1,532 s each on 4 vCPUs (AMD EPYC).", "rough r²SCAN bands, with their saddles and descents, in our DFT code, 5 runs (168 atoms): 323 to 6,685 s each on 4 vCPUs (AMD EPYC, Intel Xeon).", "r²SCAN saddle search and single point, in our DFT code (168 atoms): 301 s on 8 vCPUs (AMD EPYC).", "single points in HSE06, DD-PBE0, HISS, with the search for lower states, in our DFT code, 2 runs (168 atoms): 60 to 66 s each on one H100.", "HSE06 saddle search and single point, in our DFT code (168 atoms): 40 s on one H100.", "r²SCAN relaxation and single point, in our DFT code (168 atoms): 364 s on 8 vCPUs (AMD EPYC).", "HSE06 relaxation and single point, in our DFT code (168 atoms): 25 s on one H100.", "the whole cell's rough r²SCAN force constants, by finite differences, in our DFT code, 2 runs (168 atoms): 253 to 333 s each on one H100."]}